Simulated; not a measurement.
{"formula": "Hf2V3Ga4", "space_group": "P2_1/c", "property": "Bader charges", "method": {"name": "r²SCAN, with Bader's analysis of the density", "program": "our DFT code", "known_error": "In our tests on over 100 crystals, our DFT code's and VASP's mean charges of an element differed by 0.01 e in the median, and by about 0.3 e at most, in perchlorates, where our DFT code's match a calculation with all the electrons."}, "notes": ["A Bader charge is not an oxidation state: in a salt it's usually smaller, and in an alloy it also counts how the atoms share the space.", "Our own script averages the atoms' charges, and gives any maximum of the density on a bond between two like atoms of a non-metal or metalloid to those atoms.", "Electrons between the atoms, as in an electride, count as an atom's unless the density has a maximum there.", "The values leave out spin–orbit coupling.", "The remaining notes are on the crystal's structure and ground state.", "r²SCAN's large moments on V made several metals' volumes over 5% too large in our tests."], "caution": "The crystal's structure or ground state is in some doubt; see the notes after the results.", "values": {"mean_charges_e": {"Hf": 1.38, "V": 0.74, "Ga": -1.24}, "mean_basin_volumes_Å3": {"Hf": 15.5, "V": 12.4, "Ga": 19.4}}, "structure": {"cell": {"a": 6.821, "b": 6.78, "c": 6.704, "beta": 110.15}, "sites": [["Hf", "4e", 0.3125, 0.1635, 0.438], ["V", "2a", 0, 0, 0], ["V", "4e", 0.2471, 0.681, 0.2541], ["Ga", "4e", 0.0125, 0.1315, 0.6339], ["Ga", "4e", 0.4184, 0.5374, 0.6398]], "relaxed_in": "r²SCAN", "starting_structure": "a guess, made by putting other elements into another crystal's structure, and relaxing or resizing it with learned potentials"}, "ground_state": {"method": "r²SCAN", "program": "our DFT code", "energy_above_hull_meV_per_atom": 0, "magnetic_order": "ferrimagnetic"}, "notes_on_the_results": {"notes": ["The remaining notes are on the crystal's structure and ground state.", "Only some starts reach its moments, and DFT often gives such a metal moments that the real one lacks, so this one's may not be real."]}, "run_times": {"this_property": ["Our DFT code, r²SCAN single point with Bader charges (18 atoms, 336 k-points, spin-polarised): 2.0 min on 16 vCPUs (AMD EPYC)."]}}